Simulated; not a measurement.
{"material": "amorphous Si₉₀Sc₁₀ oxide", "family": "silicate, aluminate and oxynitride glasses", "design": {"Al": 0, "Mg": 0, "Sr": 0, "La": 0, "Y": 0, "Sc": 10, "Ta": 0, "Ti": 0, "nitrogen": 0}, "nominal_atomic_percent": {"Si": 30.51, "Sc": 3.39, "O": 66.1}, "method": "One small cell of this glass, which a learned potential quenched from the melt. r²SCAN in the DFT code relaxed the atoms without spin, in a cell whose volume the potential had set, and HSE06 was run on the result. A gap lies between a cell's highest filled and lowest empty levels at Γ, so tail and defect states count. The formation energy is from the elements' crystals and O₂ and N₂ molecules, with no correction. The quench is many orders of magnitude faster than any real melt's, and the glass has no hydrogen or pores, so a deposited film may be denser or lighter. This composition may crystallise or unmix when it is really melted.", "check_against_measurements": "None of these values has been checked against measurements.", "atoms_in_the_cell": {"O": 53, "Sc": 2, "Si": 25}, "shows_crystalline_order": false, "formation_energy_ev_per_atom": -2.952, "r2scan_gap_ev": 5.371, "hse06_gap_ev": 6.446, "relaxation": {"converged": true, "steps": 7, "energy_change_ev": -0.099, "largest_force_left_ev_per_angstrom": 0.041}, "structure_from_the_learned_potential": {"cubic_cell_side_angstrom": 10.635, "positions_angstrom": {"O": [[2.0, 8.488, 8.473], [5.246, 7.536, 6.924], [0.064, 9.278, 10.102], [1.082, 1.518, 4.892], [10.229, 4.597, 10.311], [0.247, 9.766, 4.339], [6.682, 9.669, 6.452], [9.975, 6.474, 8.494], [1.911, 9.985, 6.235], [8.992, 8.056, 3.683], [5.446, 5.056, 6.317], [5.356, 2.05, 2.439], [1.327, 5.831, 3.433], [8.484, 3.046, 1.128], [5.54, 5.76, 8.883], [7.549, 2.941, 3.681], [1.692, 3.254, 3.041], [1.016, 6.873, 10.478], [10.277, 3.822, 4.586], [7.513, 9.822, 8.854], [9.669, 5.789, 6.031], [5.232, 4.09, 0.377], [5.533, 6.358, 0.93], [8.964, 8.392, 7.025], [0.835, 3.857, 6.836], [8.847, 0.462, 10.625], [5.617, 4.579, 3.043], [8.821, 0.449, 6.879], [5.149, 2.875, 5.004], [10.022, 10.103, 1.942], [2.78, 10.463, 3.743], [1.734, 5.314, 8.669], [6.218, 0.608, 0.193], [0.45, 7.854, 2.463], [3.601, 8.008, 3.023], [4.739, 9.293, 4.944], [8.943, 3.217, 6.867], [4.168, 9.811, 7.486], [3.289, 5.182, 2.039], [0.751, 1.056, 0.167], [10.363, 1.717, 8.49], [9.195, 5.421, 1.971], [7.67, 1.816, 8.774], [7.672, 5.14, 10.368], [7.535, 6.252, 7.366], [3.294, 4.656, 4.701], [3.419, 3.659, 7.104], [7.591, 0.776, 2.355], [5.137, 10.127, 2.443], [9.943, 1.916, 2.95], [2.526, 8.729, 0.51], [2.096, 0.424, 8.595], [1.943, 2.865, 9.145]], "Sc": [[2.245, 7.273, 1.882], [9.974, 6.323, 3.487]], "Si": [[8.416, 2.174, 2.509], [8.037, 9.716, 7.298], [8.946, 1.829, 7.742], [4.315, 4.044, 5.802], [7.486, 0.529, 9.797], [0.391, 5.745, 9.481], [10.263, 10.519, 0.426], [4.069, 9.455, 3.494], [4.888, 5.042, 1.685], [1.54, 10.584, 4.791], [10.06, 4.167, 6.153], [10.152, 9.015, 3.114], [2.555, 9.821, 7.692], [9.034, 6.783, 7.237], [6.08, 5.359, 10.331], [8.898, 4.561, 0.661], [2.405, 4.671, 3.374], [1.119, 1.5, 9.275], [5.928, 3.065, 3.582], [5.196, 9.078, 6.45], [2.041, 3.911, 7.92], [6.038, 0.677, 1.835], [5.936, 6.163, 7.362], [1.454, 8.421, 10.016], [0.446, 2.581, 3.855]]}}, "structure_relaxed_by_dft": {"cubic_cell_side_angstrom": 10.635, "positions_angstrom": {"O": [[2.041, 8.504, 8.473], [5.226, 7.553, 6.974], [0.088, 9.344, 10.053], [1.12, 1.528, 4.891], [10.227, 4.61, 10.339], [0.27, 9.788, 4.351], [6.696, 9.657, 6.434], [9.937, 6.416, 8.48], [1.938, 10.014, 6.248], [9.009, 8.105, 3.672], [5.404, 5.092, 6.292], [5.369, 2.008, 2.471], [1.309, 5.814, 3.387], [8.454, 3.076, 1.164], [5.495, 5.732, 8.888], [7.532, 2.944, 3.701], [1.687, 3.226, 3.011], [0.953, 6.928, 10.453], [10.312, 3.809, 4.598], [7.523, 9.825, 8.854], [9.622, 5.768, 6.013], [5.243, 4.038, 0.361], [5.516, 6.309, 0.926], [8.951, 8.363, 7.029], [0.804, 3.887, 6.881], [8.859, 0.475, 10.631], [5.58, 4.536, 3.026], [8.836, 0.42, 6.88], [5.133, 2.882, 5.025], [10.088, 10.118, 1.93], [2.811, 10.462, 3.745], [1.735, 5.333, 8.709], [6.232, 0.601, 0.202], [0.496, 7.879, 2.503], [3.597, 8.008, 3.007], [4.732, 9.246, 4.951], [8.942, 3.177, 6.842], [4.197, 9.837, 7.494], [3.277, 5.147, 2.001], [0.755, 1.1, 0.169], [10.396, 1.701, 8.462], [9.147, 5.465, 1.965], [7.7, 1.806, 8.786], [7.662, 5.128, 10.353], [7.501, 6.228, 7.376], [3.264, 4.638, 4.67], [3.393, 3.706, 7.099], [7.603, 0.772, 2.372], [5.182, 10.083, 2.45], [9.933, 1.922, 2.968], [2.506, 8.741, 0.512], [2.134, 0.429, 8.63], [1.959, 2.883, 9.146]], "Sc": [[2.262, 7.286, 1.863], [9.973, 6.371, 3.442]], "Si": [[8.403, 2.181, 2.53], [8.038, 9.699, 7.301], [8.964, 1.802, 7.739], [4.284, 4.061, 5.784], [7.497, 0.522, 9.806], [0.374, 5.761, 9.497], [10.288, 10.548, 0.414], [4.083, 9.442, 3.489], [4.871, 4.986, 1.66], [1.578, 10.592, 4.793], [10.044, 4.155, 6.152], [10.19, 9.042, 3.117], [2.589, 9.838, 7.705], [8.999, 6.757, 7.225], [6.065, 5.32, 10.328], [8.881, 4.579, 0.671], [2.376, 4.657, 3.33], [1.142, 1.508, 9.283], [5.912, 3.048, 3.598], [5.197, 9.083, 6.458], [2.027, 3.941, 7.938], [6.058, 0.654, 1.844], [5.897, 6.165, 7.38], [1.455, 8.457, 10.0], [0.463, 2.572, 3.855]]}}, "run_times": ["a learned potential's quench at 7 K/ps in LAMMPS, 4 melts to a run, 4 runs (399 to 401 atoms): 4,799 to 5,319 s each on 4 vCPUs (AMD EPYC).", "a learned potential's quench of 6 small cells in LAMMPS (80 atoms): 311 s on 4 vCPUs (AMD EPYC).", "r²SCAN relaxation, 6 runs (80 to 82 atoms): 26 to 170 s each on 16 vCPUs (Intel Xeon).", "r²SCAN single point, 6 runs (80 to 82 atoms): 6 to 13 s each on 16 vCPUs (Intel Xeon).", "HSE06 single point, 6 runs (80 to 82 atoms): 20 to 34 s each on 16 vCPUs (Intel Xeon)."]}